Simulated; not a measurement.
{"material": "P6₃cm GdInO₃(10-10) on Cmcm InI(001)", "family": "junctions of semiconductors and insulators", "design": {"substrate": "InI", "film": "GdInO3", "fit": 1}, "method": "One abrupt interface between two stoichiometric slabs in vacuum, at 0 K, with the film strained to the substrate. Indices are on the axes of each space group's standard setting. Each crystal was relaxed beforehand in r²SCAN+rVV10 in VASP. The learned potential PET-MAD ranked its faces and endings, and with D3 chose the arrangement, and but for magnetic metals and some other magnets set the film's thinning and inner displacements and each slab's far face, which DFT holds as they are. r²SCAN+rVV10 in our DFT code (PAW, 480 eV, dipole correction) relaxed up to 6 Å on each side of the interface, and the same atoms of each slab alone, for up to three pairs of endings. The values are those of the pair with the highest work of separation less the cost of its two cuts, which is the potential's less what the bare slabs gain in DFT. Band edges are those of the unstrained bulk crystals in HSE06, plus any spin–orbit shift from r²SCAN in VASP, lined up by the atoms' potentials in each slab's middle, and followed to the interface along any field there.", "check_against_measurements": {"summary": "The valence offsets were compared with published measurements on 103 pairs, whatever face was measured, and the conduction offsets on 40, many of them derived from measured gaps. They were 0.91 and 0.93 eV off (root mean square). Half of the valence offsets were within 0.38 eV, but 19 missed by over 1 eV, and the worst by 3.9 eV. Sorted afterwards, those with a face that is said to be made neutral by a partly filled plane, or with a warning of a field, did no better than predicting no change, and those with a gap of over 6 eV were about 1.2 eV off. The work and the dipole are unchecked. About a fifth of the library was added after this comparison: most of its magnets, ordered alloys and semimetals, every crystal of over 24 atoms, and those with Pr, Nd or a noble gas.", "properties": {"valence offset": {"bar": "missed, with a mean error in a change of 0.92 eV, against a bar of 0.35 and 1.76 for predicting no change", "least_change_taken_as_resolved": "0.95 eV"}, "conduction offset": {"bar": "missed, with a mean error in a change of 0.70 eV, against a bar of 0.35 and 1.42 for predicting no change", "least_change_taken_as_resolved": "0.95 eV"}}}, "known_limit": "Where our DFT code holds a lanthanide's 4f shell in the core, it uses pslibrary's PAW files with an added f projector. That projector was set by agreement with VASP, so a repeat in VASP isn't wholly independent. Our DFT code often warns that a k-mesh, which is shifted off Γ, lacks the crystal's symmetry. For 107 bulk crystals with that warning, the HSE06 gaps were within 0.1 eV of VASP's. Its effect on the slabs is untested.", "warnings": ["The 4f electrons of Gd are held in the core, as for a trivalent atom, by pslibrary's PAW files with an added f projector that was set by agreement with VASP.", "Only those faces of GdInO₃ that have small cells were tried, so it may have one of lower energy.", "Nothing tests how far the two crystals would react in time, or whether this interface could be grown. Other faces, endings or oxygen contents can give very different values."], "caution": "Some of these results are doubtful; see the notes after them.", "substrate": {"formula": "InI", "space_group": "Cmcm", "lattice_lengths_A": [4.852, 12.628, 4.711], "face": "(001)", "cells_in_the_ending": 1, "outer_planes_before_relaxing": "InI, InI at 2.4 Å", "on_the_relaxed_bare_face": "each element's outermost atom lies at a depth of 0.0 Å for I and 0.1 Å for In", "hse06_gap_eV": 1.42, "r2scan_rvv10_gap_without_spin_orbit_coupling_eV": 1.26, "spin_orbit_coupling_included": true, "bare_ionisation_energy_eV": 4.98, "bare_electron_affinity_eV": 3.56}, "film": {"formula": "GdInO3", "space_group": "P6_3cm", "lattice_lengths_A": [6.323, 6.323, 12.297], "face": "(10-10)", "cells_in_the_ending": 1, "outer_planes_before_relaxing": "Gd₂In₂O₄, O₂ at 0.3 Å, Gd₂In₂O₄ at 1.9 Å, O₂ at 2.1 Å", "on_the_relaxed_bare_face": "each element's outermost atom lies at a depth of 0.0 Å for O, 0.2 Å for In and 0.3 Å for Gd", "note": "The lattice lengths are the unstrained crystal's, and the bare levels the strained film's.", "hse06_gap_eV": 3.54, "r2scan_rvv10_gap_without_spin_orbit_coupling_eV": 2.57, "spin_orbit_coupling_included": true, "bare_ionisation_energy_eV": 6.39, "bare_electron_affinity_eV": 2.85}, "fit": "2 cells of GdInO₃(10-10) on 5 of InI(001), with [1-210] along [010], in 153.2 Å² and 340 atoms; the film is strained by −0.1% and −1.4% in the plane and +0.9% along its normal", "values": {"valence_offset_eV": -2.92, "conduction_offset_eV": -0.79, "work_of_separation_J_per_m2": 0.79, "shortest_distance_across_A": 2.14, "interface_dipole_eV": -1.51, "alignment": "staggered (type II), with the lower conduction edge in GdInO₃ and the higher valence edge in InI"}, "standard_errors": {}, "definitions": {"valence_offset_eV": "The film's valence edge less the substrate's.", "conduction_offset_eV": "The film's conduction edge less the substrate's.", "work_of_separation_J_per_m2": "The energy to part the interface into two relaxed slabs, with the film still strained.", "shortest_distance_across_A": "The shortest distance between an atom of the substrate and one of the film.", "interface_dipole_eV": "How far joining raises the film's levels against the substrate's, from where a common vacuum level puts them."}, "search": ["the learned potential PET-MAD, with D3's dispersion, relaxed 48 placings of 3 pairs of endings, and has a work of separation of 0.81 J/m² for this one", "InI ends, before relaxing and in one cell of its face, in InI, InI at 2.4 Å", "GdInO₃ ends, before relaxing and in one cell of its face, in Gd₂In₂O₄, O₂ at 0.3 Å, Gd₂In₂O₄ at 1.9 Å, O₂ at 2.1 Å", "the potential has no spin, and was given Y in place of Gd"], "other_endings": ["in the same DFT with GdInO₃ ending in Gd₂In₂O₆, Gd₂In₂O₄ at 1.8 Å, O₂ at 2.0 Å, which ranks 0.07 J/m² behind: valence offset −2.57 eV, conduction offset −0.44 eV, dipole −1.16 eV and work of separation 0.72 J/m², with a bare ionisation energy of 6.38 eV for GdInO₃ and O–In nearest across (its joined cell's furthest atom, of In, moved 1.79 Å; less sure, for a rearranged joined cell)", "in the same DFT with GdInO₃ ending in Gd₂In₂O₄, O₂ at 0.3 Å, Gd₂In₂O₆ at 2.0 Å, which ranks 0.12 J/m² behind: valence offset −2.63 eV, conduction offset −0.51 eV, dipole −1.20 eV and work of separation 0.66 J/m², with a bare ionisation energy of 6.41 eV for GdInO₃ and O–In nearest across (its joined cell's furthest atom, of In, moved 1.43 Å; less sure, for a rearranged joined cell)"], "bonding": "shortest distance across 2.14 Å (O–In, the film's atom first); contacts within 1.17 times their covalent radii and 0.7 Å of both atoms' shortest: O–In 5.9 per nm² at 2.14–2.39 Å, In–In 0.7 per nm² at 2.74 Å, In–I 1.3 per nm² at 2.87–3.00 Å, Gd–I 2.6 per nm² at 3.10–3.47 Å", "structure": {"cell_A": [[0.0, 12.628, 0.0], [-12.13, 6.314, 0.0], [0.0, 0.0, 57.6]], "symbols": "In I In I In I In I In I In I In I In I In I In I In I In I In I In I In I In I In I In I In I In I In I In I In I In I In I In I In I In I In I In I In I In I In I In I In I In I In I In I In I In I In I In I In I In I In I In I In I In I In I In I Gd Gd In In O O O O O O O O Gd Gd O O In In O O O O In In Gd Gd O O O O Gd Gd In In O O O O O O O O Gd Gd O O In In O O O O In In Gd Gd O O O O Gd Gd In In O O O O O O O O Gd Gd O O In In O O O O In In Gd Gd O O O O Gd Gd In In O O O O O O O O Gd Gd O O In In O O O O In In Gd Gd O O O O Gd Gd In In O O O O O O O O Gd Gd O O In In O O O O In In Gd Gd O O O O Gd Gd In In O O O O O O O O Gd Gd O O In In O O O O In In Gd Gd O O O O Gd Gd In In O O O O O O O O Gd Gd O O In In O O O O In In Gd Gd O O O O Gd Gd In In O O O O O O O O Gd Gd O O In In O O O O In In Gd Gd O O O O", "substrate_atoms": 100, "positions_from_the_learned_potential_A": [[-7.29, 4.8, 6.89], [-7.28, 14.26, 6.78], [-4.84, 13.8, 9.03], [-4.86, 4.38, 9.13], [-7.28, 5.06, 11.52], [-7.28, 14.48, 11.52], [-4.85, 13.89, 13.88], [-4.85, 4.47, 13.88], [-7.28, 5.06, 16.23], [-7.28, 14.48, 16.23], [-4.85, 13.89, 18.59], [-4.85, 4.47, 18.59], [-7.28, 5.06, 20.94], [-7.28, 14.48, 20.94], [-4.85, 13.89, 23.3], [-4.85, 4.47, 23.3], [-7.14, 5.01, 25.62], [-7.26, 14.39, 25.43], [-3.38, 12.93, 28.85], [-4.73, 3.71, 27.87], [-4.86, 11.12, 6.89], [-4.86, 7.94, 6.78], [-2.41, 7.49, 9.03], [-2.43, 10.7, 9.13], [-4.85, 11.37, 11.52], [-4.85, 8.16, 11.52], [-2.43, 7.57, 13.88], [-2.43, 10.78, 13.88], [-4.85, 11.37, 16.23], [-4.85, 8.16, 16.23], [-2.43, 7.57, 18.59], [-2.43, 10.78, 18.59], [-4.85, 11.37, 20.94], [-4.85, 8.16, 20.94], [-2.43, 7.57, 23.3], [-2.43, 10.78, 23.3], [-3.64, 13.95, 26.17], [-5.0, 7.92, 25.61], [-3.18, 6.75, 28.86], [-2.24, 10.23, 27.81], [-2.43, 4.8, 6.89], [-2.43, 1.63, 6.78], [-12.12, 7.49, 9.03], [-0.0, 4.38, 9.13], [-2.43, 5.06, 11.52], [-2.43, 1.85, 11.52], [-12.13, 7.57, 13.88], [-0.0, 4.47, 13.88], [-2.43, 5.06, 16.23], [-2.43, 1.85, 16.23], [-12.13, 7.57, 18.59], [-0.0, 4.47, 18.59], [-2.43, 5.06, 20.94], [-2.43, 1.85, 20.94], [-12.13, 7.57, 23.3], [-0.0, 4.47, 23.3], [-2.44, 5.49, 26.04], [-0.82, 2.33, 26.74], [-10.2, 6.51, 29.29], [-11.93, 11.93, 28.82], [-0.01, 11.12, 6.89], [-0.0, 7.94, 6.78], [-9.69, 13.8, 9.03], [-9.71, 17.01, 9.13], [-0.0, 11.37, 11.52], [-12.13, 14.48, 11.52], [-9.7, 13.89, 13.88], [-9.7, 17.1, 13.88], [-0.0, 11.37, 16.23], [-12.13, 14.48, 16.23], [-9.7, 13.89, 18.59], [-9.7, 17.1, 18.59], [-0.0, 11.37, 20.94], [-12.13, 14.48, 20.94], [-9.7, 13.89, 23.3], [-9.7, 17.1, 23.3], [-0.03, 11.25, 25.61], [-12.07, 14.34, 25.5], [-9.09, 13.31, 28.83], [-9.65, 16.62, 27.75], [-9.71, 11.12, 6.89], [-9.71, 7.94, 6.78], [-7.26, 7.49, 9.03], [-7.28, 10.7, 9.13], [-9.7, 11.37, 11.52], [-9.7, 8.16, 11.52], [-7.28, 7.57, 13.88], [-7.28, 10.78, 13.88], [-9.7, 11.37, 16.23], [-9.7, 8.16, 16.23], [-7.28, 7.57, 18.59], [-7.28, 10.78, 18.59], [-9.7, 11.37, 20.94], [-9.7, 8.16, 20.94], [-7.28, 7.57, 23.3], [-7.28, 10.78, 23.3], [-9.41, 11.94, 25.93], [-8.93, 8.58, 27.66], [-6.09, 8.4, 28.82], [-6.15, 11.19, 27.62], [-3.52, 13.06, 50.55], [-9.59, 13.15, 50.55], [-0.17, 4.95, 50.65], [-6.24, 8.62, 50.65], [-11.83, 13.32, 50.79], [-5.76, 12.88, 50.79], [-2.18, 5.01, 50.82], [-8.25, 8.57, 50.82], [-10.31, 10.96, 50.67], [-4.24, 8.94, 50.67], [-2.25, 1.44, 49.08], [-8.32, 12.14, 49.09], [-2.99, 3.62, 49.02], [-9.06, 9.96, 49.02], [-0.53, 3.67, 48.94], [-6.6, 9.91, 48.94], [-0.16, 1.6, 48.98], [-6.22, 11.97, 48.98], [-10.19, 7.96, 48.75], [-4.13, 11.93, 48.75], [-4.14, 8.81, 47.29], [-10.21, 11.09, 47.29], [-6.21, 8.87, 47.12], [-0.14, 4.71, 47.12], [-9.03, 6.79, 47.09], [-2.97, 13.1, 47.09], [-6.53, 6.76, 47.16], [-0.47, 0.51, 47.15], [-8.29, 8.98, 46.97], [-2.22, 4.6, 46.97], [-3.41, 9.94, 45.31], [-9.48, 9.94, 45.31], [-0.14, 1.54, 45.31], [-6.2, 12.06, 45.31], [-11.88, 9.96, 45.31], [-5.82, 9.93, 45.32], [-2.22, 1.71, 45.31], [-8.28, 11.91, 45.31], [-10.2, 7.64, 45.31], [-4.14, 12.22, 45.32], [-2.22, 4.62, 43.63], [-8.29, 9.0, 43.62], [-2.98, 6.79, 43.47], [-9.04, 13.1, 43.47], [-0.47, 6.81, 43.47], [-6.53, 13.1, 43.47], [-0.13, 4.7, 43.47], [-6.2, 8.91, 43.47], [-10.2, 11.07, 43.31], [-4.13, 8.79, 43.31], [-4.13, 11.95, 41.79], [-10.2, 7.91, 41.79], [-6.2, 12.06, 41.63], [-0.14, 1.54, 41.63], [-9.04, 9.95, 41.63], [-2.98, 3.64, 41.63], [-6.53, 9.95, 41.63], [-0.47, 3.66, 41.63], [-8.28, 12.16, 41.48], [-2.22, 1.46, 41.47], [-3.41, 13.1, 39.79], [-9.48, 13.1, 39.79], [-0.14, 4.7, 39.78], [-6.2, 8.9, 39.79], [-11.88, 13.11, 39.78], [-5.82, 13.09, 39.79], [-2.22, 4.87, 39.79], [-8.28, 8.75, 39.79], [-10.2, 10.8, 39.79], [-4.14, 9.06, 39.79], [-2.22, 1.46, 38.1], [-8.29, 12.16, 38.1], [-2.98, 3.64, 37.94], [-9.04, 9.95, 37.94], [-0.47, 3.66, 37.94], [-6.53, 9.95, 37.94], [-0.13, 1.54, 37.94], [-6.2, 12.06, 37.94], [-10.2, 7.91, 37.78], [-4.13, 11.95, 37.78], [-4.13, 8.79, 36.26], [-10.2, 11.07, 36.26], [-6.2, 8.91, 36.1], [-0.14, 4.7, 36.1], [-9.04, 6.79, 36.1], [-2.98, 13.11, 36.1], [-6.53, 6.79, 36.1], [-0.47, 0.5, 36.1], [-8.28, 9.0, 35.95], [-2.22, 4.62, 35.95], [-3.42, 9.94, 34.34], [-9.51, 9.95, 34.35], [-0.15, 1.54, 34.26], [-6.2, 12.06, 34.27], [-11.91, 9.96, 34.27], [-5.8, 9.94, 34.27], [-2.24, 1.7, 34.25], [-8.28, 11.89, 34.26], [-10.21, 7.66, 34.3], [-4.15, 12.24, 34.27], [-2.28, 4.64, 32.64], [-8.24, 9.02, 32.71], [-2.98, 6.77, 32.48], [-9.04, 13.09, 32.48], [-0.4, 6.76, 32.45], [-6.46, 13.04, 32.35], [-0.15, 4.64, 32.41], [-6.17, 8.83, 32.47], [-10.19, 11.08, 32.31], [-4.1, 8.81, 32.28], [-4.14, 11.79, 30.64], [-10.22, 8.11, 31.05], [-6.21, 11.8, 30.56], [-0.2, 1.44, 30.53], [-9.05, 9.92, 30.87], [-2.95, 3.57, 30.8], [-6.65, 9.7, 30.59], [-0.73, 3.39, 30.88], [-8.27, 12.06, 30.49], [-2.35, 1.32, 30.41], [-3.52, 6.75, 50.55], [-9.59, 6.83, 50.55], [-0.17, 11.27, 50.65], [-6.24, 14.94, 50.65], [-11.83, 7.01, 50.79], [-5.76, 6.57, 50.79], [-2.18, 11.32, 50.82], [-8.25, 14.89, 50.82], [-10.31, 17.27, 50.67], [-4.24, 2.62, 50.67], [-2.25, 7.75, 49.08], [-8.32, 5.83, 49.09], [-2.99, 9.94, 49.02], [-9.06, 16.27, 49.02], [-0.53, 9.99, 48.94], [-6.6, 3.59, 48.94], [-0.16, 7.92, 48.98], [-6.22, 5.66, 48.98], [-10.19, 14.28, 48.75], [-4.13, 5.62, 48.75], [-4.14, 2.49, 47.29], [-10.21, 17.4, 47.29], [-6.21, 15.19, 47.12], [-0.14, 11.02, 47.12], [-9.03, 13.11, 47.09], [-2.97, 6.79, 47.09], [-6.53, 13.07, 47.16], [-0.47, 6.83, 47.15], [-8.29, 15.29, 46.97], [-2.22, 10.92, 46.97], [-3.41, 3.63, 45.31], [-9.48, 16.26, 45.31], [-0.14, 7.85, 45.31], [-6.2, 5.75, 45.31], [-11.88, 16.27, 45.31], [-5.82, 3.62, 45.32], [-2.22, 8.03, 45.31], [-8.28, 5.59, 45.31], [-10.2, 13.96, 45.31], [-4.14, 5.9, 45.32], [-2.22, 10.93, 43.63], [-8.29, 15.32, 43.62], [-2.98, 13.11, 43.47], [-9.04, 6.79, 43.47], [-0.47, 0.5, 43.47], [-6.53, 6.79, 43.47], [-0.13, 11.01, 43.47], [-6.2, 15.22, 43.47], [-10.2, 17.38, 43.31], [-4.13, 2.48, 43.31], [-4.13, 5.63, 41.79], [-10.2, 14.23, 41.79], [-6.2, 5.75, 41.63], [-0.14, 7.86, 41.63], [-9.04, 16.26, 41.63], [-2.98, 9.95, 41.63], [-6.53, 3.63, 41.63], [-0.47, 9.97, 41.63], [-8.28, 5.85, 41.48], [-2.22, 7.77, 41.47], [-3.41, 6.79, 39.79], [-9.48, 6.79, 39.79], [-0.14, 11.01, 39.78], [-6.2, 15.22, 39.79], [-11.88, 6.8, 39.78], [-5.82, 6.78, 39.79], [-2.22, 11.18, 39.79], [-8.28, 15.06, 39.79], [-10.2, 17.11, 39.79], [-4.14, 2.74, 39.79], [-2.22, 7.77, 38.1], [-8.29, 5.85, 38.1], [-2.98, 9.95, 37.94], [-9.04, 16.26, 37.94], [-0.47, 9.97, 37.94], [-6.53, 3.63, 37.94], [-0.13, 7.86, 37.94], [-6.2, 5.75, 37.94], [-10.2, 14.23, 37.78], [-4.13, 5.64, 37.78], [-4.13, 2.48, 36.26], [-10.2, 17.38, 36.26], [-6.2, 15.22, 36.1], [-0.14, 11.01, 36.1], [-9.04, 13.11, 36.1], [-2.98, 6.79, 36.1], [-6.53, 13.1, 36.1], [-0.47, 6.81, 36.1], [-8.28, 15.32, 35.95], [-2.22, 10.93, 35.95], [-3.43, 3.64, 34.34], [-9.49, 16.25, 34.35], [-0.14, 7.83, 34.27], [-6.21, 5.72, 34.28], [-11.89, 16.26, 34.28], [-5.82, 3.61, 34.26], [-2.22, 8.01, 34.25], [-8.28, 5.56, 34.29], [-10.2, 13.96, 34.27], [-4.16, 5.94, 34.28], [-2.24, 10.95, 32.68], [-8.29, 15.22, 32.69], [-2.99, 13.09, 32.5], [-9.02, 6.84, 32.54], [-0.51, 0.47, 32.45], [-6.54, 6.75, 32.4], [-0.1, 11.03, 32.48], [-6.19, 15.18, 32.42], [-10.13, 17.43, 32.35], [-4.12, 2.48, 32.28], [-4.11, 5.6, 30.69], [-10.06, 14.32, 30.69], [-6.23, 5.76, 30.49], [-0.04, 7.85, 30.64], [-8.95, 16.32, 30.87], [-2.77, 9.88, 30.85], [-6.71, 3.77, 30.81], [-0.48, 9.85, 30.85], [-8.43, 5.93, 30.4], [-2.18, 7.73, 30.53]], "relaxed_positions_A": [[-7.29, 4.8, 6.89], [-7.28, 14.26, 6.78], [-4.84, 13.8, 9.03], [-4.86, 4.38, 9.13], [-7.28, 5.06, 11.52], [-7.28, 14.48, 11.52], [-4.85, 13.89, 13.88], [-4.85, 4.47, 13.88], [-7.28, 5.06, 16.23], [-7.28, 14.48, 16.23], [-4.85, 13.89, 18.59], [-4.85, 4.47, 18.59], [-7.28, 5.06, 20.94], [-7.28, 14.48, 20.94], [-4.85, 13.89, 23.3], [-4.85, 4.47, 23.3], [-7.13, 5.03, 25.59], [-7.24, 14.43, 25.45], [-3.43, 12.99, 28.85], [-4.84, 3.81, 27.95], [-4.86, 11.12, 6.89], [-4.86, 7.94, 6.78], [-2.41, 7.49, 9.03], [-2.43, 10.7, 9.13], [-4.85, 11.37, 11.52], [-4.85, 8.16, 11.52], [-2.43, 7.57, 13.88], [-2.43, 10.78, 13.88], [-4.85, 11.37, 16.23], [-4.85, 8.16, 16.23], [-2.43, 7.57, 18.59], [-2.43, 10.78, 18.59], [-4.85, 11.37, 20.94], [-4.85, 8.16, 20.94], [-2.43, 7.57, 23.3], [-2.43, 10.78, 23.3], [-3.59, 14.07, 26.16], [-4.98, 7.91, 25.72], [-3.15, 6.76, 28.85], [-2.21, 10.34, 27.82], [-2.43, 4.8, 6.89], [-2.43, 1.63, 6.78], [-12.12, 7.49, 9.03], [-0.0, 4.38, 9.13], [-2.43, 5.06, 11.52], [-2.43, 1.85, 11.52], [-12.13, 7.57, 13.88], [0.0, 4.47, 13.88], [-2.43, 5.06, 16.23], [-2.43, 1.85, 16.23], [-12.13, 7.57, 18.59], [0.0, 4.47, 18.59], [-2.43, 5.06, 20.94], [-2.43, 1.85, 20.94], [-12.13, 7.57, 23.3], [0.0, 4.47, 23.3], [-2.45, 5.56, 25.97], [-0.77, 2.35, 26.93], [-10.17, 6.52, 29.3], [-11.9, 11.92, 28.87], [-0.01, 11.12, 6.89], [-0.0, 7.94, 6.78], [-9.69, 13.8, 9.03], [-9.71, 17.01, 9.13], [0.0, 11.37, 11.52], [-12.13, 14.48, 11.52], [-9.7, 13.89, 13.88], [-9.7, 17.1, 13.88], [0.0, 11.37, 16.23], [-12.13, 14.48, 16.23], [-9.7, 13.89, 18.59], [-9.7, 17.1, 18.59], [0.0, 11.37, 20.94], [-12.13, 14.48, 20.94], [-9.7, 13.89, 23.3], [-9.7, 17.1, 23.3], [-0.05, 11.24, 25.52], [-12.09, 14.35, 25.53], [-9.06, 13.32, 28.8], [-9.7, 16.65, 27.77], [-9.71, 11.12, 6.89], [-9.71, 7.94, 6.78], [-7.26, 7.49, 9.03], [-7.28, 10.7, 9.13], [-9.7, 11.37, 11.52], [-9.7, 8.16, 11.52], [-7.28, 7.57, 13.88], [-7.28, 10.78, 13.88], [-9.7, 11.37, 16.23], [-9.7, 8.16, 16.23], [-7.28, 7.57, 18.59], [-7.28, 10.78, 18.59], [-9.7, 11.37, 20.94], [-9.7, 8.16, 20.94], [-7.28, 7.57, 23.3], [-7.28, 10.78, 23.3], [-9.29, 11.94, 25.79], [-8.93, 8.56, 27.64], [-6.09, 8.36, 28.75], [-6.13, 11.17, 27.62], [-3.49, 13.06, 50.62], [-9.56, 13.14, 50.63], [-0.15, 4.95, 50.72], [-6.21, 8.62, 50.73], [-11.81, 13.32, 50.87], [-5.74, 12.88, 50.87], [-2.16, 5.0, 50.89], [-8.22, 8.57, 50.9], [-10.28, 10.95, 50.74], [-4.21, 8.93, 50.75], [-2.23, 1.43, 49.16], [-8.29, 12.13, 49.17], [-2.96, 3.62, 49.1], [-9.03, 9.95, 49.1], [-0.51, 3.67, 49.02], [-6.57, 9.9, 49.02], [-0.13, 1.6, 49.06], [-6.2, 11.97, 49.06], [-10.17, 7.96, 48.83], [-4.1, 11.93, 48.83], [-4.12, 8.8, 47.37], [-10.18, 11.08, 47.37], [-6.18, 8.87, 47.2], [-0.12, 4.7, 47.2], [-9.0, 6.79, 47.17], [-2.94, 13.1, 47.17], [-6.51, 6.75, 47.24], [-0.45, 0.51, 47.23], [-8.26, 8.97, 47.05], [-2.2, 4.6, 47.05], [-3.39, 9.94, 45.39], [-9.45, 9.94, 45.39], [-0.11, 1.53, 45.39], [-6.18, 12.05, 45.39], [-11.86, 9.95, 45.39], [-5.8, 9.93, 45.39], [-2.2, 1.71, 45.39], [-8.26, 11.9, 45.39], [-10.18, 7.64, 45.39], [-4.11, 12.21, 45.39], [-2.19, 4.61, 43.71], [-8.26, 9.0, 43.7], [-2.95, 6.79, 43.55], [-9.02, 13.1, 43.55], [-0.44, 6.81, 43.55], [-6.51, 13.1, 43.55], [-0.11, 4.69, 43.55], [-6.18, 8.9, 43.55], [-10.17, 11.07, 43.39], [-4.11, 8.79, 43.39], [-4.11, 11.94, 41.87], [-10.18, 7.91, 41.87], [-6.18, 12.06, 41.71], [-0.11, 1.54, 41.7], [-9.02, 9.94, 41.71], [-2.95, 3.63, 41.71], [-6.51, 9.94, 41.71], [-0.44, 3.65, 41.71], [-8.26, 12.16, 41.56], [-2.19, 1.45, 41.55], [-3.39, 13.1, 39.87], [-9.45, 13.1, 39.86], [-0.11, 4.69, 39.86], [-6.18, 8.9, 39.87], [-11.86, 13.11, 39.86], [-5.8, 13.08, 39.87], [-2.2, 4.86, 39.87], [-8.26, 8.74, 39.86], [-10.18, 10.79, 39.87], [-4.11, 9.05, 39.87], [-2.19, 1.45, 38.18], [-8.26, 12.16, 38.17], [-2.95, 3.63, 38.02], [-9.02, 9.94, 38.02], [-0.44, 3.65, 38.02], [-6.51, 9.94, 38.02], [-0.11, 1.54, 38.02], [-6.18, 12.06, 38.02], [-10.17, 7.91, 37.86], [-4.11, 11.94, 37.86], [-4.11, 8.78, 36.34], [-10.18, 11.07, 36.34], [-6.18, 8.9, 36.18], [-0.11, 4.69, 36.18], [-9.02, 6.79, 36.18], [-2.95, 13.1, 36.18], [-6.51, 6.78, 36.18], [-0.44, 0.49, 36.18], [-8.26, 9.0, 36.03], [-2.19, 4.61, 36.03], [-3.41, 9.94, 34.38], [-9.49, 9.95, 34.38], [-0.13, 1.53, 34.3], [-6.19, 12.05, 34.31], [-11.9, 9.97, 34.33], [-5.8, 9.92, 34.32], [-2.21, 1.69, 34.32], [-8.25, 11.89, 34.33], [-10.2, 7.65, 34.35], [-4.14, 12.24, 34.35], [-2.25, 4.62, 32.68], [-8.21, 9.02, 32.73], [-2.95, 6.77, 32.49], [-9.01, 13.08, 32.48], [-0.38, 6.76, 32.49], [-6.45, 13.02, 32.39], [-0.12, 4.63, 32.44], [-6.14, 8.83, 32.48], [-10.16, 11.07, 32.34], [-4.08, 8.82, 32.32], [-4.14, 11.81, 30.69], [-10.21, 8.09, 31.07], [-6.19, 11.79, 30.56], [-0.19, 1.4, 30.51], [-9.02, 9.9, 30.83], [-2.93, 3.57, 30.79], [-6.62, 9.69, 30.6], [-0.7, 3.35, 30.94], [-8.24, 12.08, 30.48], [-2.34, 1.31, 30.43], [-3.49, 6.74, 50.62], [-9.56, 6.83, 50.63], [-0.15, 11.26, 50.72], [-6.21, 14.93, 50.73], [-11.81, 7.0, 50.87], [-5.74, 6.56, 50.87], [-2.16, 11.31, 50.89], [-8.22, 14.88, 50.9], [-10.28, 17.27, 50.74], [-4.21, 2.62, 50.75], [-2.23, 7.75, 49.16], [-8.29, 5.82, 49.17], [-2.96, 9.93, 49.1], [-9.03, 16.27, 49.1], [-0.51, 9.98, 49.02], [-6.57, 3.59, 49.02], [-0.13, 7.91, 49.06], [-6.2, 5.66, 49.06], [-10.17, 14.27, 48.83], [-4.1, 5.61, 48.83], [-4.12, 2.49, 47.37], [-10.18, 17.39, 47.37], [-6.18, 15.18, 47.2], [-0.12, 11.02, 47.2], [-9.0, 13.1, 47.17], [-2.94, 6.78, 47.17], [-6.51, 13.07, 47.24], [-0.45, 6.82, 47.23], [-8.26, 15.29, 47.05], [-2.2, 10.91, 47.05], [-3.39, 3.62, 45.39], [-9.45, 16.25, 45.39], [-0.11, 7.85, 45.39], [-6.18, 5.74, 45.39], [-11.86, 16.27, 45.39], [-5.8, 3.61, 45.39], [-2.2, 8.02, 45.39], [-8.26, 5.59, 45.39], [-10.18, 13.95, 45.39], [-4.11, 5.9, 45.39], [-2.19, 10.93, 43.71], [-8.26, 15.31, 43.7], [-2.95, 13.1, 43.55], [-9.02, 6.79, 43.55], [-0.44, 0.5, 43.55], [-6.51, 6.79, 43.55], [-0.11, 11.01, 43.55], [-6.18, 15.21, 43.55], [-10.17, 17.38, 43.39], [-4.11, 2.47, 43.39], [-4.11, 5.63, 41.87], [-10.18, 14.22, 41.87], [-6.18, 5.74, 41.71], [-0.11, 7.85, 41.7], [-9.02, 16.26, 41.71], [-2.95, 9.95, 41.71], [-6.51, 3.63, 41.71], [-0.44, 9.97, 41.71], [-8.26, 5.84, 41.56], [-2.19, 7.77, 41.55], [-3.39, 6.78, 39.87], [-9.45, 6.78, 39.86], [-0.11, 11.01, 39.86], [-6.18, 15.21, 39.87], [-11.86, 6.8, 39.86], [-5.8, 6.77, 39.87], [-2.2, 11.18, 39.87], [-8.26, 15.06, 39.86], [-10.18, 17.11, 39.87], [-4.11, 2.74, 39.87], [-2.19, 7.77, 38.18], [-8.26, 5.84, 38.17], [-2.95, 9.95, 38.02], [-9.02, 16.26, 38.02], [-0.44, 9.97, 38.02], [-6.51, 3.63, 38.02], [-0.11, 7.85, 38.02], [-6.18, 5.74, 38.02], [-10.17, 14.22, 37.86], [-4.11, 5.63, 37.86], [-4.11, 2.47, 36.34], [-10.18, 17.38, 36.34], [-6.18, 15.21, 36.18], [-0.11, 11.01, 36.18], [-9.02, 13.1, 36.18], [-2.95, 6.79, 36.18], [-6.51, 13.1, 36.18], [-0.44, 6.81, 36.18], [-8.26, 15.31, 36.03], [-2.19, 10.92, 36.03], [-3.41, 3.63, 34.37], [-9.47, 16.25, 34.38], [-0.11, 7.83, 34.32], [-6.18, 5.71, 34.31], [-11.87, 16.27, 34.35], [-5.8, 3.59, 34.33], [-2.18, 8.01, 34.32], [-8.24, 5.56, 34.36], [-10.19, 13.95, 34.34], [-4.14, 5.94, 34.35], [-2.21, 10.94, 32.71], [-8.26, 15.22, 32.73], [-2.97, 13.09, 32.52], [-8.98, 6.82, 32.54], [-0.5, 0.47, 32.49], [-6.51, 6.73, 32.43], [-0.07, 11.03, 32.52], [-6.17, 15.18, 32.46], [-10.11, 17.42, 32.38], [-4.1, 2.5, 32.33], [-4.07, 5.63, 30.74], [-10.05, 14.31, 30.73], [-6.18, 5.78, 30.49], [-0.01, 7.84, 30.66], [-8.92, 16.31, 30.86], [-2.75, 9.9, 30.84], [-6.67, 3.8, 30.89], [-0.45, 9.84, 30.9], [-8.4, 5.94, 30.4], [-2.15, 7.73, 30.53]], "largest_force_eV_per_A": 0.053}, "notes_on_the_results": {"warnings": ["The joined cell has rearranged, moving an atom of In in InI by 3.0 Å, and another search could end elsewhere.", "The crystals have begun to react or mix, and the values include that. These atoms have lost at least half of their shortest bonds to their own crystal, and are bonded to the other: 1 In of InI (from I to O)."]}, "run_times": ["structure search with the learned potential PET-MAD and D3 (340 atoms): 1,416 s on 16 vCPUs (AMD EPYC).", "r²SCAN+rVV10 potentials and edges of a bulk crystal in our DFT code (4 atoms): 4 s on 16 vCPUs (AMD EPYC).", "HSE06 band edges of a bulk crystal in our DFT code (4 atoms): 8 s on 16 vCPUs (AMD EPYC).", "r²SCAN+rVV10 potentials and edges of a bulk crystal in our DFT code (30 atoms): 11 s on 16 vCPUs (AMD EPYC).", "HSE06 band edges of a bulk crystal in our DFT code (30 atoms): 59 s on 60 vCPUs (AMD EPYC).", "r²SCAN+rVV10 relaxation of a slab in our DFT code, 6 runs (340 atoms): 6,100 to 16,723 s each on 60 vCPUs (AMD EPYC, Intel Xeon).", "r²SCAN+rVV10 single point of a slab in our DFT code, 3 runs (340 atoms): 3,494 to 6,674 s each on 60 vCPUs (Intel Xeon).", "r²SCAN+rVV10 relaxation of a slab in our DFT code (100 atoms): 154 s on 16 vCPUs (AMD EPYC).", "r²SCAN+rVV10 single point of a slab in our DFT code (100 atoms): 76 s on 16 vCPUs (AMD EPYC).", "r²SCAN+rVV10 relaxation of a slab in our DFT code, 3 runs (240 atoms): 2,333 to 5,004 s each on 16 vCPUs (AMD EPYC, Intel Xeon).", "r²SCAN+rVV10 single point of a slab in our DFT code, 3 runs (240 atoms): 1,007 to 1,247 s each on 16 vCPUs (AMD EPYC, Intel Xeon)."]}